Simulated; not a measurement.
{"formula": "RbPaPo3", "space_group": "P6_3/mmc", "property": "Bader charges", "method": {"name": "r²SCAN+rVV10, with Bader's analysis of the density", "program": "our DFT code", "known_error": "In our tests on over 100 crystals, our DFT code's and VASP's mean charges of an element differed by 0.01 e in the median, and by about 0.3 e at most, in perchlorates, where our DFT code's match a calculation with all the electrons."}, "notes": ["A Bader charge is not an oxidation state: in a salt it's usually smaller, and in an alloy it also counts how the atoms share the space.", "Our own script averages the atoms' charges, and gives any maximum of the density on a bond between two like atoms of a non-metal or metalloid to those atoms.", "Electrons between the atoms, as in an electride, count as an atom's unless the density has a maximum there.", "The values leave out spin–orbit coupling.", "The remaining notes are on the crystal's structure and ground state.", "Nearly all the compounds of Po from which the hull is built are copies of like elements' compounds, so a missing competing phase is likelier than usual.", "Few compounds of Pa have been made, so a missing competing phase is likelier than usual.", "DFT can miss strong correlation in the 5f bands of protactinium, so the real states at the Fermi level may be quite different.", "The ground state's two gaps alone don't show whether spin–orbit coupling has inverted the bands."], "caution": "The crystal's structure or ground state is in some doubt; see the notes after the results.", "values": {"mean_charges_e": {"Rb": 0.83, "Pa": 1.71, "Po": -0.85}, "mean_basin_volumes_Å3": {"Rb": 33.2, "Pa": 23.4, "Po": 53.2}}, "structure": {"cell": {"a": 8.151, "c": 7.515}, "sites": [["Rb", "2c", "1/3", "2/3", 0.25], ["Pa", "2a", 0, 0, 0], ["Po", "6h", 0.8257, 0.6514, 0.25]], "relaxed_in": "r²SCAN+rVV10", "starting_structure": "a guess, made by putting other elements into another crystal's structure, with its cell estimated from like compounds, by learned potentials and a fit to DFT's volumes"}, "ground_state": {"method": "r²SCAN+rVV10", "program": "our DFT code", "energy_above_hull_meV_per_atom": 54, "magnetic_order": "none"}, "notes_on_the_results": {"notes": ["The remaining notes are on the crystal's structure and ground state.", "The ground state's bands, in r²SCAN+rVV10, touch or overlap only slightly, and that functional can close a real gap."]}, "run_times": {"this_property": ["Our DFT code, r²SCAN+rVV10 single point with Bader charges (10 atoms, 252 k-points): 81 s on 4 vCPUs (Intel Xeon)."]}}